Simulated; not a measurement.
{"material": "R-3 MgTiO₃(0001) on I4/mmm OsAl₂(101)", "family": "junctions of semiconductors and insulators", "design": {"substrate": "OsAl2", "film": "MgTiO3", "fit": 1}, "method": "One abrupt interface between two stoichiometric slabs in vacuum, at 0 K, with the film strained to the substrate. Indices are on the axes of each space group's standard setting. Each crystal was relaxed beforehand in r²SCAN+rVV10 in VASP. The learned potential PET-MAD ranked its faces and endings, and with D3 chose the arrangement, and but for magnetic metals and some other magnets set the film's thinning and inner displacements and each slab's far face, which DFT holds as they are. r²SCAN+rVV10 in our DFT code (PAW, 480 eV, dipole correction) relaxed up to 6 Å on each side of the interface, and the same atoms of each slab alone, for up to three pairs of endings. The values are those of the pair with the highest work of separation less the cost of its two cuts, which is the potential's less what the bare slabs gain in DFT. Band edges are those of the unstrained bulk crystals in HSE06, plus any spin–orbit shift from r²SCAN in VASP, lined up by the atoms' potentials in each slab's middle, and followed to the interface along any field there.", "check_against_measurements": {"summary": "The valence offsets were compared with published measurements on 103 pairs, whatever face was measured, and the conduction offsets on 40, many of them derived from measured gaps. They were 0.91 and 0.93 eV off (root mean square). Half of the valence offsets were within 0.38 eV, but 19 missed by over 1 eV, and the worst by 3.9 eV. Sorted afterwards, those with a face that is said to be made neutral by a partly filled plane, or with a warning of a field, did no better than predicting no change, and those with a gap of over 6 eV were about 1.2 eV off. The work and the dipole are unchecked. About a fifth of the library was added after this comparison: most of its magnets, ordered alloys and semimetals, every crystal of over 24 atoms, and those with Pr, Nd or a noble gas.", "properties": {"valence offset": {"bar": "missed, with a mean error in a change of 0.92 eV, against a bar of 0.35 and 1.76 for predicting no change", "least_change_taken_as_resolved": "0.95 eV"}, "conduction offset": {"bar": "missed, with a mean error in a change of 0.70 eV, against a bar of 0.35 and 1.42 for predicting no change", "least_change_taken_as_resolved": "0.95 eV"}}}, "known_limit": "Our DFT code often warns that a k-mesh, which is shifted off Γ, lacks the crystal's symmetry. For 107 bulk crystals with that warning, the HSE06 gaps were within 0.1 eV of VASP's. Its effect on the slabs is untested.", "warnings": ["Nothing tests how far the two crystals would react in time, or whether this interface could be grown. Other faces, endings or oxygen contents can give very different values."], "caution": "Some of these results are doubtful; see the notes after them.", "substrate": {"formula": "OsAl2", "space_group": "I4/mmm", "lattice_lengths_A": [3.149, 3.149, 8.285], "face": "(101)", "cells_in_the_ending": 1, "outer_planes_before_relaxing": "Al, Os at 1.0 Å, Al at 2.0 Å, Al at 2.9 Å", "on_the_relaxed_bare_face": "each element's outermost atom lies at a depth of 0.0 Å for Al and 1.0 Å for Os", "hse06_gap_eV": 1.03, "r2scan_rvv10_gap_without_spin_orbit_coupling_eV": 0.5, "spin_orbit_coupling_included": true, "bare_ionisation_energy_eV": 4.53, "bare_electron_affinity_eV": 3.5}, "film": {"formula": "MgTiO3", "space_group": "R-3", "lattice_lengths_A": [5.045, 5.045, 13.805], "face": "(0001)", "cells_in_the_ending": 1, "outer_planes_before_relaxing": "Mg, O₃ at 0.9 Å, Ti at 1.7 Å, Ti at 2.3 Å", "on_the_relaxed_bare_face": "each element's outermost atom lies at a depth of 0.0 Å for Mg, 0.2 Å for O and 1.0 Å for Ti", "note": "The lattice lengths are the unstrained crystal's, and the bare levels the strained film's.", "hse06_gap_eV": 5.27, "r2scan_rvv10_gap_without_spin_orbit_coupling_eV": 4.02, "spin_orbit_coupling_included": false, "bare_ionisation_energy_eV": 7.46, "bare_electron_affinity_eV": 2.19}, "fit": "3 cells of MgTiO₃(0001) on 5 of OsAl₂(101), with [1-100] along [10-1], in 69.8 Å² and 240 atoms; the film is strained by +4.0% and +1.4% in the plane and −1.4% along its normal", "values": {"valence_offset_eV": -4.66, "conduction_offset_eV": -0.43, "work_of_separation_J_per_m2": 1.87, "shortest_distance_across_A": 1.84, "interface_dipole_eV": -1.73, "alignment": "staggered (type II), with the lower conduction edge in MgTiO₃ and the higher valence edge in OsAl₂"}, "standard_errors": {"valence_offset_eV": 0.2, "conduction_offset_eV": 0.2, "interface_dipole_eV": 0.2}, "definitions": {"valence_offset_eV": "The film's valence edge less the substrate's.", "conduction_offset_eV": "The film's conduction edge less the substrate's.", "work_of_separation_J_per_m2": "The energy to part the interface into two relaxed slabs, with the film still strained.", "shortest_distance_across_A": "The shortest distance between an atom of the substrate and one of the film.", "interface_dipole_eV": "How far joining raises the film's levels against the substrate's, from where a common vacuum level puts them.", "standard_errors": "Rough allowances for tied endings, a field in a slab, charge in r²SCAN's bands or a semimetal's gap on the k-mesh. They aren't statistical, and leave out the method's own error."}, "search": ["the learned potential PET-MAD, with D3's dispersion, relaxed 32 placings, and has a work of separation of 2.10 J/m² for this one", "OsAl₂ ends, before relaxing and in one cell of its face, in Al, Os at 1.0 Å, Al at 2.0 Å, Al at 2.9 Å", "MgTiO₃ ends, before relaxing and in one cell of its face, in Mg, O₃ at 0.9 Å, Ti at 1.7 Å, Ti at 2.3 Å"], "other_endings": [], "bonding": "shortest distance across 1.84 Å (O–Al, the film's atom first); contacts within 1.17 times their covalent radii and 0.7 Å of both atoms' shortest: O–Al 8.6 per nm² at 1.84–2.08 Å, Mg–Al 4.3 per nm² at 2.63–3.02 Å, Mg–Os 8.6 per nm² at 2.75–3.08 Å", "structure": {"cell_A": [[0.0, 8.863, 0.0], [-7.873, -4.432, 0.0], [0.0, 0.0, 53.76]], "symbols": "Al Os Al Al Os Al Al Os Al Al Os Al Al Os Al Al Os Al Al Os Al Al Os Al Al Os Al Al Os Al Al Os Al Al Os Al Al Os Al Al Os Al Al Os Al Al Os Al Al Os Al Al Os Al Al Os Al Al Os Al Al Os Al Al Os Al Al Os Al Al Os Al Al Os Al Al Os Al Al Os Al Al Os Al Al Os Al Al Os Al Al Os Al Al Os Al Al Os Al Al Os Al Al Os Al Al Os Al Al Os Al Al Os Al Al Os Al Al Os Al Mg O O O Ti Ti O O O Mg Mg O O O Ti Ti O O O Mg Mg O O O Ti Ti O O O Mg Mg O O O Ti Ti O O O Mg Mg O O O Ti Ti O O O Mg Mg O O O Ti Ti O O O Mg Mg O O O Ti Ti O O O Mg Mg O O O Ti Ti O O O Mg Mg O O O Ti Ti O O O Mg Mg O O O Ti Ti O O O Mg Mg O O O Ti Ti O O O Mg Mg O O O Ti Ti O O O Mg", "substrate_atoms": 120, "positions_from_the_learned_potential_A": [[-4.72, 0.76, 6.55], [-4.72, 3.48, 7.54], [-6.3, 1.68, 8.48], [-6.3, 4.13, 9.39], [-4.72, 2.32, 10.47], [-6.3, 0.51, 11.43], [-6.3, 2.97, 12.41], [-4.72, 1.16, 13.4], [-4.72, 3.79, 14.4], [-6.3, 1.85, 15.35], [-4.72, 0.04, 16.35], [-4.72, 2.67, 17.34], [-6.3, 0.73, 18.29], [-6.3, 3.36, 19.29], [-4.72, 1.55, 20.29], [-4.72, 4.05, 21.24], [-6.3, 2.24, 22.23], [-4.72, 0.43, 23.23], [-4.72, 2.89, 24.19], [-6.29, 1.1, 25.16], [-6.27, 3.72, 26.18], [-4.87, 1.76, 27.35], [-6.34, -0.21, 28.0], [-6.17, 3.61, 29.94], [-1.57, 0.76, 6.55], [-1.57, 3.48, 7.54], [-3.15, 1.68, 8.48], [-3.15, 4.13, 9.39], [-1.57, 2.32, 10.47], [-3.15, 0.51, 11.43], [-3.15, 2.97, 12.41], [-1.57, 1.16, 13.4], [-1.57, 3.79, 14.4], [-3.15, 1.85, 15.35], [-1.57, 0.04, 16.35], [-1.57, 2.67, 17.34], [-3.15, 0.73, 18.29], [-3.15, 3.36, 19.29], [-1.57, 1.55, 20.29], [-1.57, 4.05, 21.24], [-3.15, 2.24, 22.23], [-1.57, 0.43, 23.23], [-1.58, 2.89, 24.19], [-3.14, 1.1, 25.17], [-3.16, 3.64, 26.19], [-1.41, 1.74, 27.28], [-3.13, -0.02, 28.09], [-3.05, 2.65, 29.07], [-3.15, 5.2, 6.55], [-3.15, -0.95, 7.54], [-4.72, 6.11, 8.48], [-4.72, -0.31, 9.39], [-3.15, 6.75, 10.47], [-4.72, 4.94, 11.43], [-4.72, -1.46, 12.41], [-3.15, 5.59, 13.4], [-3.15, -0.65, 14.4], [-4.72, -2.58, 15.35], [-3.15, 4.48, 16.35], [-3.15, -1.77, 17.34], [-4.72, 5.17, 18.29], [-4.72, -1.08, 19.29], [-3.15, 5.98, 20.29], [-3.15, -0.38, 21.24], [-4.72, -2.19, 22.23], [-3.15, 4.86, 23.23], [-3.15, -1.53, 24.19], [-4.73, 5.52, 25.15], [-4.7, -0.7, 26.2], [-3.2, 6.16, 27.12], [-4.7, 4.34, 28.07], [-4.74, -1.68, 29.14], [-6.3, 5.2, 6.55], [-6.3, -0.95, 7.54], [-7.87, -2.76, 8.48], [-7.87, -0.31, 9.39], [-6.3, -2.11, 10.47], [-7.87, -3.92, 11.43], [-7.87, -1.46, 12.41], [-6.3, -3.27, 13.4], [-6.3, -0.65, 14.4], [-7.87, -2.58, 15.35], [-6.3, 4.48, 16.35], [-6.3, -1.77, 17.34], [-7.87, -3.7, 18.29], [-7.87, -1.08, 19.29], [-6.3, -2.88, 20.29], [-6.3, -0.38, 21.24], [-7.87, -2.19, 22.23], [-6.3, 4.86, 23.23], [-6.29, -1.54, 24.2], [-7.87, -3.35, 25.17], [-0.03, 3.72, 26.14], [-6.38, -2.7, 27.28], [-7.86, 4.18, 28.06], [-0.12, 3.56, 29.74], [-0.0, 5.2, 6.55], [-7.87, 3.48, 7.54], [-1.57, 6.11, 8.48], [-1.57, -0.31, 9.39], [-7.87, 2.32, 10.47], [-1.57, 4.94, 11.43], [-1.57, 7.4, 12.41], [-7.87, 1.16, 13.4], [-7.87, 3.79, 14.4], [-1.57, 6.28, 15.35], [-7.87, 0.04, 16.35], [-7.87, 2.67, 17.34], [-1.57, 5.17, 18.29], [-1.57, 7.79, 19.29], [-7.87, 1.55, 20.29], [-7.87, 4.05, 21.24], [-1.57, 6.67, 22.23], [-7.87, 0.43, 23.23], [-0.01, 7.32, 24.21], [-1.58, 5.53, 25.14], [-1.6, -0.73, 26.21], [-7.79, 1.76, 27.28], [-1.59, 4.38, 27.98], [-1.7, 6.94, 29.1], [-6.04, 0.35, 47.21], [-4.45, -2.47, 47.01], [-6.76, 4.84, 47.02], [-7.01, -1.28, 47.02], [-3.44, -1.12, 46.25], [-6.08, -2.58, 45.72], [-5.1, -1.18, 44.89], [-2.72, 0.31, 44.86], [-2.57, 6.41, 44.88], [-3.46, 4.8, 43.94], [-3.45, -1.09, 43.37], [-7.1, -3.94, 42.48], [-6.78, -1.03, 42.49], [-4.36, 6.12, 42.48], [-6.08, -2.58, 41.7], [-3.46, 4.82, 41.08], [-7.69, -2.68, 40.29], [-5.38, -1.16, 40.29], [-5.18, 4.99, 40.29], [-3.47, -1.1, 39.44], [-6.08, -2.57, 38.8], [-1.86, -0.99, 37.94], [-4.16, 6.36, 37.95], [-4.36, 0.21, 37.94], [-6.08, 0.37, 37.16], [-3.46, -1.08, 36.54], [-2.44, 0.28, 35.75], [-2.76, 6.23, 35.75], [-5.18, -0.92, 35.75], [-6.11, -2.58, 34.99], [-6.06, 0.37, 34.32], [-4.44, -2.49, 33.29], [-6.82, 4.94, 33.43], [-6.94, -1.26, 33.39], [-3.37, -1.02, 32.46], [-6.0, -2.56, 32.12], [-4.93, -1.35, 31.05], [-2.73, 0.39, 31.32], [-2.25, 6.52, 30.96], [-3.4, 4.91, 30.43], [-0.79, 0.35, 47.21], [-7.07, 1.96, 47.01], [-1.51, 4.84, 47.02], [-1.77, 7.58, 47.02], [-6.07, 3.31, 46.25], [-0.83, 6.28, 45.72], [-7.72, 3.25, 44.89], [-5.34, 4.74, 44.86], [-5.19, 1.97, 44.88], [-6.09, 0.37, 43.94], [-6.07, 3.34, 43.37], [-1.86, 4.92, 42.48], [-1.53, 7.83, 42.49], [-6.98, 1.69, 42.48], [-0.83, 6.28, 41.7], [-6.09, 0.39, 41.08], [-2.44, 6.19, 40.29], [-0.13, 7.7, 40.29], [-7.8, 0.55, 40.29], [-6.09, 3.33, 39.44], [-0.83, 6.3, 38.8], [-4.48, 3.44, 37.94], [-6.78, 1.93, 37.95], [-6.98, 4.64, 37.94], [-0.83, 0.37, 37.16], [-6.09, 3.35, 36.54], [-5.06, 4.71, 35.75], [-5.38, 1.79, 35.75], [-7.8, 3.51, 35.75], [-0.84, 6.29, 34.95], [-0.85, 0.4, 34.3], [-7.08, 1.93, 33.45], [-1.56, 4.89, 33.29], [-1.7, 7.59, 33.34], [-6.08, 3.35, 32.74], [-0.71, 6.3, 32.06], [-7.56, 3.31, 31.31], [-5.41, 4.74, 31.29], [-5.24, 2.18, 31.21], [-5.77, 0.48, 30.46], [-3.42, 4.79, 47.21], [-1.82, 1.96, 47.01], [-4.13, 0.41, 47.02], [-4.39, 3.15, 47.02], [-0.82, 3.31, 46.25], [-3.46, 1.85, 45.72], [-2.47, 3.25, 44.89], [-0.09, 4.74, 44.86], [-7.81, -2.46, 44.88], [-0.84, 0.37, 43.94], [-0.82, 3.34, 43.37], [-4.48, 0.49, 42.48], [-4.16, 3.4, 42.49], [-1.74, 1.69, 42.48], [-3.45, 1.85, 41.7], [-0.84, 0.39, 41.08], [-5.06, 1.75, 40.29], [-2.76, 3.27, 40.29], [-2.56, 0.55, 40.29], [-0.84, 3.33, 39.44], [-3.45, 1.87, 38.8], [-7.1, -0.99, 37.94], [-1.53, 1.93, 37.95], [-1.74, 4.64, 37.94], [-3.45, 4.8, 37.16], [-0.84, 3.35, 36.54], [-7.69, 0.28, 35.75], [-0.13, 1.79, 35.75], [-2.56, 3.51, 35.75], [-3.48, 1.87, 34.98], [-3.43, 4.85, 34.29], [-1.83, 1.99, 33.35], [-4.23, 0.42, 33.35], [-4.31, 3.18, 33.45], [-0.76, 3.32, 32.59], [-3.5, 1.91, 32.11], [-2.62, 3.14, 31.02], [-7.85, 0.31, 31.23], [-7.82, -2.23, 31.08], [-0.94, 0.52, 30.42]], "relaxed_positions_A": [[-4.72, 0.76, 6.55], [-4.72, 3.48, 7.54], [-6.3, 1.68, 8.48], [-6.3, 4.13, 9.39], [-4.72, 2.32, 10.47], [-6.3, 0.51, 11.43], [-6.3, 2.97, 12.41], [-4.72, 1.16, 13.4], [-4.72, 3.79, 14.4], [-6.3, 1.85, 15.35], [-4.72, 0.04, 16.35], [-4.72, 2.67, 17.34], [-6.3, 0.73, 18.29], [-6.3, 3.36, 19.29], [-4.72, 1.55, 20.29], [-4.72, 4.05, 21.24], [-6.3, 2.24, 22.23], [-4.72, 0.43, 23.23], [-4.71, 2.92, 24.19], [-6.31, 1.11, 25.17], [-6.25, 3.75, 26.16], [-4.89, 1.74, 27.22], [-6.38, -0.18, 28.05], [-6.15, 3.68, 30.09], [-1.57, 0.76, 6.55], [-1.57, 3.48, 7.54], [-3.15, 1.68, 8.48], [-3.15, 4.13, 9.39], [-1.57, 2.32, 10.47], [-3.15, 0.51, 11.43], [-3.15, 2.97, 12.41], [-1.57, 1.16, 13.4], [-1.57, 3.79, 14.4], [-3.15, 1.85, 15.35], [-1.57, 0.04, 16.35], [-1.57, 2.67, 17.34], [-3.15, 0.73, 18.29], [-3.15, 3.36, 19.29], [-1.57, 1.55, 20.29], [-1.57, 4.05, 21.24], [-3.15, 2.24, 22.23], [-1.57, 0.43, 23.23], [-1.6, 2.92, 24.19], [-3.15, 1.12, 25.18], [-3.15, 3.69, 26.23], [-1.39, 1.71, 27.22], [-3.15, -0.01, 28.11], [-3.13, 2.62, 28.82], [-3.15, 5.2, 6.55], [-3.15, -0.95, 7.54], [-4.72, 6.11, 8.48], [-4.72, -0.31, 9.39], [-3.15, 6.75, 10.47], [-4.72, 4.94, 11.43], [-4.72, -1.46, 12.41], [-3.15, 5.59, 13.4], [-3.15, -0.65, 14.4], [-4.72, -2.58, 15.35], [-3.15, 4.48, 16.35], [-3.15, -1.77, 17.34], [-4.72, 5.17, 18.29], [-4.72, -1.08, 19.29], [-3.15, 5.98, 20.29], [-3.15, -0.38, 21.24], [-4.72, -2.19, 22.23], [-3.15, 4.86, 23.23], [-3.15, -1.51, 24.2], [-4.72, 5.54, 25.17], [-4.7, -0.71, 26.2], [-3.15, 6.18, 27.17], [-4.76, 4.43, 28.15], [-4.8, -1.83, 29.15], [-6.3, 5.2, 6.55], [-6.3, -0.95, 7.54], [-7.87, -2.76, 8.48], [-7.87, -0.31, 9.39], [-6.3, -2.11, 10.47], [-7.87, -3.92, 11.43], [-7.87, -1.46, 12.41], [-6.3, -3.27, 13.4], [-6.3, -0.65, 14.4], [-7.87, -2.58, 15.35], [-6.3, 4.48, 16.35], [-6.3, -1.77, 17.34], [-7.87, -3.7, 18.29], [-7.87, -1.08, 19.29], [-6.3, -2.88, 20.29], [-6.3, -0.38, 21.24], [-7.87, -2.19, 22.23], [-6.3, 4.86, 23.23], [-6.29, -1.51, 24.2], [-7.86, -3.33, 25.17], [-0.04, 3.75, 26.12], [-6.35, -2.64, 27.18], [-7.79, 4.19, 28.11], [-0.0, 3.74, 29.97], [-0.0, 5.2, 6.55], [-7.87, 3.48, 7.54], [-1.57, 6.11, 8.48], [-1.57, -0.31, 9.39], [-7.87, 2.32, 10.47], [-1.57, 4.94, 11.43], [-1.57, 7.4, 12.41], [-7.87, 1.16, 13.4], [-7.87, 3.79, 14.4], [-1.57, 6.28, 15.35], [-7.87, 0.04, 16.35], [-7.87, 2.67, 17.34], [-1.57, 5.17, 18.29], [-1.57, 7.79, 19.29], [-7.87, 1.55, 20.29], [-7.87, 4.05, 21.24], [-1.57, 6.67, 22.23], [-7.87, 0.43, 23.23], [-0.01, 7.35, 24.2], [-1.58, 5.54, 25.15], [-1.6, -0.71, 26.2], [-7.88, 1.8, 27.17], [-1.51, 4.39, 28.1], [-1.67, 7.02, 29.2], [-6.07, 0.39, 47.42], [-4.48, -2.43, 47.23], [-6.79, 4.88, 47.24], [-7.05, -1.25, 47.24], [-3.47, -1.08, 46.46], [-6.11, -2.54, 45.94], [-5.13, -1.14, 45.11], [-2.75, 0.35, 45.08], [-2.6, 6.45, 45.09], [-3.49, 4.84, 44.15], [-3.48, -1.05, 43.59], [-7.13, -3.9, 42.7], [-6.81, -0.99, 42.71], [-4.39, 6.16, 42.7], [-6.11, -2.54, 41.92], [-3.5, 4.86, 41.29], [-7.72, -2.64, 40.51], [-5.41, -1.12, 40.5], [-5.21, 5.03, 40.51], [-3.5, -1.06, 39.65], [-6.11, -2.53, 39.02], [-1.89, -0.95, 38.16], [-4.19, 6.4, 38.17], [-4.39, 0.25, 38.16], [-6.11, 0.41, 37.38], [-3.5, -1.05, 36.75], [-2.47, 0.32, 35.97], [-2.79, 6.26, 35.96], [-5.21, -0.88, 35.97], [-6.13, -2.53, 35.11], [-6.1, 0.42, 34.46], [-4.48, -2.4, 33.5], [-6.84, 4.96, 33.64], [-6.97, -1.23, 33.56], [-3.43, -0.96, 32.68], [-6.06, -2.47, 32.22], [-4.92, -1.36, 31.17], [-2.87, 0.49, 31.48], [-2.19, 6.59, 31.04], [-3.17, 4.87, 30.41], [-0.83, 0.39, 47.42], [-7.1, 2.0, 47.23], [-1.54, 4.88, 47.24], [-1.8, 7.62, 47.24], [-6.1, 3.35, 46.46], [-0.86, 6.32, 45.94], [-7.75, 3.29, 45.11], [-5.37, 4.78, 45.08], [-5.22, 2.01, 45.09], [-6.12, 0.41, 44.15], [-6.1, 3.38, 43.59], [-1.89, 4.96, 42.7], [-1.56, 7.87, 42.71], [-7.01, 1.73, 42.7], [-0.86, 6.32, 41.92], [-6.12, 0.43, 41.29], [-2.47, 6.22, 40.51], [-0.16, 7.74, 40.5], [-7.84, 0.59, 40.51], [-6.12, 3.37, 39.65], [-0.86, 6.34, 39.02], [-4.51, 3.48, 38.16], [-6.81, 1.96, 38.17], [-7.01, 4.68, 38.16], [-0.86, 0.41, 37.38], [-6.12, 3.39, 36.75], [-5.09, 4.75, 35.97], [-5.41, 1.83, 35.96], [-7.84, 3.55, 35.97], [-0.86, 6.32, 35.12], [-0.87, 0.44, 34.47], [-7.11, 2.02, 33.67], [-1.55, 4.97, 33.61], [-1.75, 7.65, 33.51], [-6.12, 3.42, 32.9], [-0.72, 6.37, 32.23], [-7.5, 3.24, 31.43], [-5.5, 4.79, 31.46], [-5.11, 2.22, 31.35], [-4.82, 0.56, 30.25], [-3.45, 4.82, 47.42], [-1.85, 2.0, 47.23], [-4.16, 0.45, 47.24], [-4.42, 3.19, 47.24], [-0.85, 3.35, 46.46], [-3.49, 1.89, 45.94], [-2.5, 3.29, 45.11], [-0.12, 4.78, 45.08], [-7.85, -2.42, 45.09], [-0.87, 0.41, 44.15], [-0.86, 3.38, 43.59], [-4.51, 0.53, 42.7], [-4.19, 3.44, 42.71], [-1.77, 1.73, 42.7], [-3.48, 1.89, 41.92], [-0.87, 0.43, 41.29], [-5.09, 1.79, 40.51], [-2.79, 3.31, 40.5], [-2.59, 0.59, 40.51], [-0.87, 3.37, 39.65], [-3.48, 1.9, 39.02], [-7.13, -0.95, 38.16], [-1.56, 1.96, 38.17], [-1.77, 4.68, 38.16], [-3.48, 4.84, 37.38], [-0.87, 3.39, 36.75], [-7.72, 0.32, 35.97], [-0.16, 1.83, 35.96], [-2.59, 3.55, 35.97], [-3.5, 1.9, 35.17], [-3.47, 4.91, 34.46], [-1.86, 2.02, 33.64], [-4.22, 0.46, 33.6], [-4.38, 3.22, 33.7], [-0.87, 3.42, 32.81], [-3.49, 2.05, 32.35], [-2.5, 3.37, 31.57], [-7.99, 0.35, 31.48], [-7.8, -2.19, 31.21], [-1.17, 0.74, 30.35]], "largest_force_eV_per_A": 0.056}, "notes_on_the_results": {"warnings": ["Alone, the slab of OsAl₂ has states deep in its gap, as a face that isn't fully reconstructed does. Its bare levels, the dipole and the work may therefore be far from a real surface's, and so may the line-up where the crystals hardly bond.", "In r²SCAN's narrower gaps the two crystals' bands overlap, so charge that passes between them may make the offsets too small.", "The joined cell has rearranged, moving an atom of Al in OsAl₂ by 1.4 Å and an atom of Mg in MgTiO₃ by 1.3 Å, and another search could end elsewhere.", "The crystals have begun to react or mix, and the values include that. These atoms have lost at least half of their shortest bonds to their own crystal, and are bonded to the other: 1 Al of OsAl₂ (from Al to O)."]}, "run_times": ["structure search with the learned potential PET-MAD and D3 (240 atoms): 537 s on 16 vCPUs (AMD EPYC).", "r²SCAN+rVV10 potentials and edges of a bulk crystal in our DFT code, 2 runs (3 to 10 atoms): 3 to 5 s each on 16 vCPUs (AMD EPYC).", "HSE06 band edges of a bulk crystal in our DFT code, 2 runs (3 to 10 atoms): 5 to 7 s each on 16 vCPUs (AMD EPYC).", "r²SCAN+rVV10 relaxation of a slab in our DFT code, 4 runs (120 to 240 atoms): 51 to 3,624 s each on 16 vCPUs (AMD EPYC, Intel Xeon).", "r²SCAN+rVV10 single point of a slab in our DFT code (240 atoms): 342 s on 60 vCPUs (Intel Xeon).", "r²SCAN+rVV10 single point of a slab in our DFT code, 2 runs (120 atoms): 174 to 176 s each on 16 vCPUs (AMD EPYC, Intel Xeon)."]}